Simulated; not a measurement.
{"property": "segregation of a dopant, solute or vacancy to a planar fault", "host": "InAs", "host_structure": "zinc-blende", "fault": "intrinsic stacking fault on (1 1 1)", "guest": "P on a site of As, neutral", "series": ["Guests on sites of As at the intrinsic stacking fault on (1 1 1) in zinc-blende InAs"], "definition": "A segregation energy is that of the cell with the guest at a site, less that with it at the reference, 13.7 Å from the fault's middle. A negative one means that the fault binds the guest. The record is for this charge alone, which needn't be the stable one.", "method": "r²SCAN in VASP 6.6.1, with plane waves and PAW, in a fixed periodic cell of 192 sites, in which the faults lie 28 Å apart and the guest 15.0 Å from its images. The learned potential PET-MAD, which knows no charge, relaxed 20 starts, with the guest or its neighbours pushed off each site. r²SCAN relaxed every atom, from each ideal site, shaken and without symmetry. It took the PAW files As, In and P, and our own optimiser moved the atoms. Any Bader charges are critic2's, on VASP's grid, and any moments are within the PAW spheres. The plane waves had a cutoff of 350 eV, with Gaussian smearing of 0.01 eV, and energies are taken to zero width. The k-mesh was 2×2×1, shifted off Γ. Each final structure was run with and without spin, unless it had closed shells and a gap of over 0.4 eV, and the lower state kept. HSE06 and PBEsol repeated the main sites as single points on r²SCAN's structures, at 350 and 350 eV. The structures were scaled by 0.999 for PBEsol, which brings the pure host to that functional's own volume. HSE06 began from r²SCAN's spin, at the one k-point (¼, ¼, ¼) and with a coarser grid for the orbitals, and its energies add r²SCAN's change from those to its own mesh and grid. There is no spin–orbit coupling, and no vibration or temperature. Neighbours are listed out to 3.24 Å, or to 1.22 times the nearest one's distance if that is more. The clean fault's and the perfect crystal's values are from smaller cells, with their own meshes and cutoffs.", "known_errors": "No segregation energy has been checked against a measurement. Wider or longer cells moved ten guests' energies by 0.003 eV (3%) on average, and at most by 0.019. A search with about three times the starts, and harder shakes, changed one of 32 cases drawn at random by over 0.01 eV: an interstitial H, by 0.08. None of those guests had a lone pair. Any checks and tests that are quoted were made in another program, our DFT code, on like cells. On 33 cases in semiconductors, the two programs' segregation energies differed on average by 0.005 eV (2%) in r²SCAN and 0.004 (2%) in HSE06, and at most by 0.04 of 1.5 eV.", "segregation_energy_on_the_site_nearest_the_fault's_middle_eV": {"r2SCAN": 0.0, "HSE06": -0.001, "PBEsol": -0.001}, "agreement": "Every method is within 0.01 of zero.", "lowest_site_near_the_fault": {"height_ang": -3.99, "segregation_energy_eV": {"r2SCAN": -0.001, "HSE06": -0.001, "PBEsol": -0.001}}, "sites": [{"height_ang": -0.44, "segregation_energy_eV": {"r2SCAN": 0.0, "HSE06": -0.001, "PBEsol": -0.001}, "r2SCAN": {"without_the_guest": {"stacking": "hexagonal", "neighbours_ang": "3 In at 2.656, 1 In at 2.663"}, "neighbours_ang": "3 In at 2.598, 1 In at 2.604", "move_off_the_site_ang": 0.0, "bader_charge_e": -0.8, "gap_on_a_mesh_that_misses_the_band_edges_eV": 1.27}}, {"height_ang": 3.11, "segregation_energy_eV": {"r2SCAN": 0.001, "HSE06": 0.0, "PBEsol": 0.0}, "r2SCAN": {"without_the_guest": {"stacking": "hexagonal", "neighbours_ang": "3 In at 2.654, 1 In at 2.662"}, "neighbours_ang": "3 In at 2.596, 1 In at 2.603", "move_off_the_site_ang": 0.0, "bader_charge_e": -0.8, "gap_on_a_mesh_that_misses_the_band_edges_eV": 1.27}}, {"height_ang": -3.99, "segregation_energy_eV": {"r2SCAN": -0.001, "HSE06": -0.001, "PBEsol": -0.001}, "r2SCAN": {"without_the_guest": {"stacking": "cubic", "neighbours_ang": "4 In at 2.656"}, "neighbours_ang": "4 In at 2.598", "move_off_the_site_ang": 0.0, "bader_charge_e": -0.8, "gap_on_a_mesh_that_misses_the_band_edges_eV": 1.27}}, {"height_ang": -11.07, "segregation_energy_eV": {"r2SCAN": 0.0}, "r2SCAN": {"without_the_guest": {"stacking": "cubic", "neighbours_ang": "4 In at 2.654"}, "neighbours_ang": "4 In at 2.597", "move_off_the_site_ang": 0.0, "bader_charge_e": -0.8, "gap_on_a_mesh_that_misses_the_band_edges_eV": 1.26}}, {"height_ang": 13.72, "role": "the reference", "stands_at_eV": 0.0, "r2SCAN": {"without_the_guest": {"stacking": "cubic", "neighbours_ang": "4 In at 2.654"}, "neighbours_ang": "4 In at 2.597", "move_off_the_site_ang": 0.0, "bader_charge_e": -0.8, "gap_on_a_mesh_that_misses_the_band_edges_eV": 1.26}}], "change_in_the_fault's_energy_for_each_percent_of_those_sites_mJ_per_m2": {"about": "It's an estimate for dilute guests spread at random, with no segregation. One part sums the energies on the 3 atomic planes of As nearest the fault, and is uncertain by about 0.1, from the reference alone. The other is from the fault's own stress, as each per cent changes the lattice by −0.032%, taken as alike along all axes.", "r2SCAN": -0.1, "its_parts": {"from_the_sites": 0.0, "from_the_lattice": -0.1}}, "relaxation_volume_at_the_reference_from_the_cell's_pressure_r2SCAN_ang3": -5.5, "clean_fault_r2SCAN": {"energy_mJ_per_m2": 27.8, "expansion_along_the_normal_ang": 0.015, "volume_for_each_site_ang3": 28.82}, "perfect_crystal_r2SCAN": {"space_group": "F-43m (216)", "unstrained_cell_to_which_the_indices_refer": {"a_ang": 6.131, "b_ang": 6.131, "c_ang": 6.131, "alpha": 90.0, "beta": 90.0, "gamma": 90.0}, "bulk_modulus_at_fixed_shape_and_sites_GPa": 59, "unstrained_gap_on_its_own_denser_mesh_eV": 0.04}, "structures_r2SCAN": {"about": "The atoms are those nearest the guest, in Å from it, with z along the fault's normal.", "cell_ang": [[13.006, -7.509, 0.0], [0.0, 15.018, 0.0], [0.0, 0.0, 28.333]], "at_a_height_of_-0.44_ang": ["P 0.000 0.000 0.000", "In 2.120 1.225 0.867", "In 0.000 -2.449 0.866", "In -2.121 1.224 0.866", "In 0.001 0.001 -2.604", "As 2.158 3.740 -0.002", "As 4.318 0.000 -0.002", "As -2.159 -3.739 -0.002", "As 2.159 -3.739 -0.002", "As -4.318 0.000 -0.002", "As -2.159 3.740 -0.002", "As 0.000 -2.493 3.532", "As -2.158 1.247 3.532", "As 2.159 1.247 3.533", "As 0.000 -2.491 -3.537", "As -2.158 1.247 -3.537", "As 2.158 1.247 -3.537", "In 0.001 0.000 4.440"], "at_the_reference": ["P 0.000 0.000 0.000", "In -2.120 -1.224 0.863", "In 0.002 0.000 -2.597", "In 0.001 2.449 0.863", "In 2.121 -1.224 0.863", "As -2.158 -1.246 3.522", "As 2.160 -1.246 3.522", "As 0.001 2.494 3.522", "As 0.000 -2.491 -3.525", "As -2.157 1.245 -3.525", "As 2.158 1.246 -3.525", "As 2.159 3.740 0.001", "As -2.159 -3.740 0.000", "As -4.318 0.000 0.000", "As 4.319 0.000 0.001", "As 2.160 -3.739 0.000", "As -2.158 3.741 0.000"]}, "run_times": ["r²SCAN relaxation of the perfect crystal, in VASP (2 atoms): 139 s on 16 vCPUs (AMD EPYC).", "r²SCAN relaxation of a fault, with single points of it and of the perfect crystal, in VASP (16 atoms): 176 s on 32 vCPUs (AMD EPYC).", "a search of a guest's sites and forms on the learned potential PET-MAD (192 atoms): 82 s on 16 vCPUs (AMD EPYC).", "r²SCAN runs of the wide cell without a guest, in VASP, 2 runs (192 atoms): 737 to 2,440 s each on 32 vCPUs (AMD EPYC).", "r²SCAN relaxation and single point of a guest at one site, in VASP, 5 runs (192 atoms): 1,501 to 1,681 s each on 32 vCPUs (AMD EPYC, Intel Xeon).", "HSE06 single points on r²SCAN's structures, in VASP, 4 runs (192 atoms): 2,773 to 3,328 s each on 32 vCPUs (AMD EPYC).", "PBEsol search for the perfect crystal's volume, in VASP (2 atoms): 15 s on 16 vCPUs (AMD EPYC).", "PBEsol single points on r²SCAN's structures, in VASP, 4 runs (192 atoms): 195 to 321 s each on 32 vCPUs (AMD EPYC, Intel Xeon)."]}